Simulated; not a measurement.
{"formula": "La4FeOS6", "space_group": "Cm", "property": "Bader charges", "method": {"name": "r²SCAN, with Bader's analysis of the density", "program": "our DFT code", "known_error": "In our tests on over 100 crystals, our DFT code's and VASP's mean charges of an element differed by 0.01 e in the median, and by about 0.3 e at most, in perchlorates, where our DFT code's match a calculation with all the electrons."}, "notes": ["Sites are numbered by element in the order of the structure's list, and are given only where an element's atoms differ by 0.05 e or more.", "A Bader charge is not an oxidation state: in a salt it's usually smaller, and in an alloy it also counts how the atoms share the space.", "Our own script averages the atoms' charges, and gives any maximum of the density on a bond between two like atoms of a non-metal or metalloid to those atoms.", "The remaining notes are on the crystal's structure and ground state.", "r²SCAN can choose the wrong magnetic order, or give one to a crystal that really has none."], "caution": "The crystal's structure or ground state is in some doubt; see the notes after the results.", "structure": {"cell": {"a": 16.492, "b": 9.458, "c": 7.016, "beta": 90.97}, "sites": [["La", "2a", 0, 0, 0], ["La", "2a", 0.1359, 0, 0.4695], ["La", "2a", 0.4616, 0, 0.9712], ["La", "2a", 0.6015, 0, 0.508], ["La", "4b", 0.2023, 0.2023, 0.0076], ["La", "4b", 0.3981, 0.2065, 0.5015], ["Fe", "2a", 0.794, 0, 0.2686], ["Fe", "2a", 0.799, 0, 0.9167], ["O", "2a", 0.1337, 0, 0.1265], ["O", "2a", 0.466, 0, 0.6257], ["S", "2a", 0.2701, 0, 0.7287], ["S", "2a", 0.329, 0, 0.2287], ["S", "2a", 0.6667, 0, 0.9134], ["S", "2a", 0.9238, 0, 0.3778], ["S", "4b", 0.0322, 0.298, 0.2272], ["S", "4b", 0.0666, 0.2015, 0.7233], ["S", "4b", 0.2332, 0.3055, 0.3955], ["S", "4b", 0.3675, 0.3001, 0.896]], "relaxed_in": "r²SCAN", "starting_structure": "a guess, made by putting other elements into another crystal's structure, and relaxing or resizing it with learned potentials"}, "values": {"mean_charges_e": {"La": 1.98, "Fe": 0.85, "O": -1.37, "S": -1.23}, "charges_of_unlike_sites_e": {"Fe1": 0.92, "Fe2": 0.78, "S1": -1.27, "S2": -1.28, "S3": -1.16, "S4": -1.19, "S5": -1.27, "S6": -1.28, "S7": -1.21, "S8": -1.18}, "mean_basin_volumes_Å3": {"La": 20.3, "Fe": 13.1, "O": 13.5, "S": 27.6}}, "ground_state": {"method": "r²SCAN", "program": "our DFT code", "energy_above_hull_meV_per_atom": 26, "magnetic_order": "antiferromagnetic"}, "notes_on_the_results": {"notes": ["The remaining notes are on the crystal's structure and ground state.", "The crystal's relaxation began in space group P3m1 with 24 atoms in the primitive cell, and didn't keep that symmetry.", "Without a U, the gap in r²SCAN of a compound with moments on an open d shell can be several times too narrow."]}, "run_times": {"this_property": ["Our DFT code, r²SCAN single point with Bader charges (48 atoms, 48 k-points, spin-polarised): 3.0 min on 16 vCPUs (AMD EPYC)."]}}